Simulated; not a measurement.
{"formula": "MgP2", "space_group": "P4_32_12", "property": "dielectric response", "method": {"name": "r²SCAN perturbation theory, at 0 K", "program": "dft", "known_error": "In our tests against measurements, in r²SCAN, electronic permittivities of main-group and closed-shell compounds were typically 4% too high (65 crystals), and static ones under 20 were 4% off (85, mostly measured at room temperature)."}, "notes": ["The indices and the reflectance, at normal incidence, hold well below the gap and above the vibrations, and the polarisability is by Clausius and Mossotti's relation. A single permittivity is a mean over directions, and the single index and the reflectance follow from the mean electronic permittivity. The principal indices are listed lowest first, and the birefringence is their spread.", "Tensors have x along a and y in the plane of a and b, and a Born tensor is that of the atom at its site's listed position, with a row for each direction of the field. An element's sites are numbered in the structure's order.", "The listed frequencies are harmonic, at Γ and transverse, with each degenerate set given once. Stability away from Γ wasn't calculated.", "The static permittivity is for a cell that keeps its shape, so it leaves out any part from a piezoelectric strain.", "The remaining notes are on the crystal's structure and ground state.", "The gap in r²SCAN is typically 20 to 30% too narrow, by our tests."], "caution": "Some of these results are doubtful; see the notes after them.", "values": {"static_permittivity": 8.6, "electronic_permittivity": 6.88, "ionic_permittivity": 1.72, "refractive_index": 2.62, "principal_refractive_indices": [2.492, 2.685, 2.685], "birefringence": 0.194, "reflectance_below_the_gap": 0.201, "electronic_polarisability_Å3_per_formula_unit": 10.9, "static_permittivity_tensor": [[8.84, 0, 0], [0, 8.84, 0], [0, 0, 8.11]], "electronic_permittivity_tensor": [[7.21, 0, 0], [0, 7.21, 0], [0, 0, 6.21]], "born_charges_e": [{"site": "Mg", "mean": 1.85, "tensor": [[1.5, -0.15, -0.02], [0.1, 2.01, -0.15], [0.33, -0.31, 2.03]]}, {"site": "P1", "mean": -0.95, "tensor": [[-0.77, 0.08, 0.31], [0.19, -1.17, 0.05], [0.5, 0.15, -0.92]]}, {"site": "P2", "mean": -0.89, "tensor": [[-0.82, -0.67, -0.1], [-0.52, -0.75, -0.13], [0.02, -0.11, -1.11]]}], "infrared_active_frequencies_cm-1": [57, 77, 110, 131, 144, 155, 159, 171, 275, 277, 286, 296, 306, 310, 311, 330, 346, 356, 366, 423, 439, 443, 462, 464, 464], "permittivity_that_each_adds": [0.04, 0.0, 0.03, 0.05, 0.0, 0.0, 0.03, 0.0, 0.23, 0.04, 0.45, 0.0, 0.3, 0.07, 0.08, 0.03, 0.2, 0.06, 0.06, 0.01, 0.01, 0.01, 0.0, 0.0, 0.01], "other_optical_frequencies_cm-1": [51, 51, 55, 108, 135, 147, 149, 155, 162, 172, 189, 251, 283, 299, 305, 313, 327, 339, 347, 355, 372, 415, 428, 445, 460, 462, 464], "highest_polar_longitudinal_frequency_cm-1": 466}, "structure": {"cell": {"a": 5.31, "c": 19.639}, "sites": [["Mg", "8b", 0.1256, 0.3535, 0.1991], ["P", "8b", 0.0191, 0.0225, 0.6272], ["P", "8b", 0.196, 0.7199, 0.436]], "relaxed_in": "r²SCAN", "starting_structure": "a guess, made by putting other elements into another crystal's structure, and relaxing or resizing it with learned potentials"}, "ground_state": {"method": "r²SCAN", "program": "dft", "energy_above_hull_meV_per_atom": 60, "magnetic_order": "none"}, "notes_on_the_results": {"notes": ["The k-mesh may be coarse for the vibrations. It wasn't refined further, since a small error in their forces would change the static permittivity by under 4%.", "Of the 1.72 that the ions add to the mean permittivity, 0.45 comes from the vibration at 286 cm⁻¹ (kinetic energy 59% P and 41% Mg), 0.30 from that at 306 cm⁻¹ (71% Mg and 29% P) and 0.23 from that at 275 cm⁻¹ (56% Mg and 44% P). The polar vibrations' mean frequency, weighted by what each adds and taken over inverse squares, is 278 cm⁻¹. That leaves out those under 131 cm⁻¹, which together add only 0.07.", "The lowest optical vibration's kinetic energy is 75% P and 25% Mg, and the highest one's 99% P."]}, "run_times": {"this_property": ["r²SCAN DFPT Γ-point phonons, permittivity and Born charges with their ground state (24 atoms, 32 k-points, further k-points of its own for the field's response): 2.0 min on 16 vCPUs (AMD EPYC)."]}}